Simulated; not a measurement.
{"material": "Cmcm HfGe₂(010) on Cmc2₁ Bi₂GeO₅(100)", "family": "metals on semiconductors and insulators", "design": {"substrate": "Bi2GeO5", "film": "HfGe2", "fit": 1}, "method": "One abrupt interface between two stoichiometric slabs in vacuum, at 0 K, with the film strained to the substrate. Indices are on the axes of each space group's standard setting. Each crystal was relaxed beforehand in r²SCAN+rVV10 in VASP. The learned potential PET-MAD ranked its faces and endings, and with D3 chose the arrangement, and but for magnetic metals and some other magnets set the film's thinning and inner displacements and each slab's far face, which DFT holds as they are. r²SCAN+rVV10 in our DFT code (PAW, 480 eV, dipole correction) relaxed up to 6 Å on each side of the interface, and the same atoms of each slab alone, for up to three pairs of endings. The values are those of the pair with the highest work of separation less the cost of its two cuts, which is the potential's less what the bare slabs gain in DFT. Band edges are those of the unstrained bulk crystals in HSE06, plus any spin–orbit shift, lined up by the atoms' potentials in each slab's middle, and followed to the interface along any field there. The spin–orbit shifts of Bi₂GeO₅ are HSE06's own, on that build. They're how far the whole zone's edges move, against the mean potential, when the coupling is turned on.", "check_against_measurements": {"summary": "The barriers were compared with published measurements on 249 pairs, whatever face was measured and with a pair's two barriers related by its measured gap, and were 0.45 eV off for electrons and 0.53 for holes (root mean square), with the largest misses on wide gaps. Their differences between two substrates under one metal beat predicting none, though for electrons only narrowly without the gaps of over 5 eV, but those between two metals on one substrate didn't: they were 0.44 eV off against 0.38, though 70% of those measured at 0.2 eV or more had the right sign. The works were compared with those of 62 pairs, mostly from liquid drops on ceramics or glass and then raised by 28% (the median by which the solid metals' calculated surface energies exceed their liquids' measured surface tensions), and were 0.76 J/m² too high on average, most of all on nitrides, SiC and diamond, and their differences were worse than predicting none (1.04 against 0.54 J/m²). The dipole is unchecked. Where two metals' barriers were calculated to differ by 0.65 eV or more, the measured difference was typically a third of that, so a ranking of metals is the calculation's, and may not hold in real contacts. The 25 electron barriers that were calculated at 0.6 eV or less, with 1.5 eV or more for holes, were 0.5 eV too low on average. About a fifth of the library was added after this comparison: most of its magnets, ordered alloys and semimetals, every crystal of over 24 atoms, and those with Pr, Nd or a noble gas. Eleven electron barriers with those metals, seven of them Cr's, were then 0.77 eV off, or 0.43 without Cr on BN, which was 2.2 eV too low. Three more were stopped unfinished.", "properties": {"electron barrier": {"bar": "missed, with an error in a change of substrate of 0.63 eV, against a bar of 0.40 and 1.31 for predicting no change", "least_change_taken_as_resolved": "0.65 eV"}, "hole barrier": {"bar": "missed, with an error in a change of substrate of 0.80 eV, against a bar of 0.40 and 1.71 for predicting no change", "least_change_taken_as_resolved": "0.8 eV"}}, "failed": {"a barrier's change between two metals on one substrate": "an error of 0.44 eV, against a bar of 0.40 and 0.38 for predicting no change", "work of separation": "an error in a change of 1.04 J/m², against a bar of 0.45 and 0.54 for predicting no change"}}, "known_limit": "Against measurements of liquid metals on crystals with a gap, this method's works of separation did worse than predicting no change. They are those of ideal, clean faces, and can be many times the measured ones, above all on diamond, SiC and nitrides. Our DFT code often warns that a k-mesh, which is shifted off Γ, lacks the crystal's symmetry. For 107 bulk crystals with that warning, the HSE06 gaps were within 0.1 eV of VASP's. Its effect on the slabs is untested.", "warnings": ["Nothing tests how far the two crystals would react in time, or whether this interface could be grown. Other faces, endings or oxygen contents can give very different values."], "caution": "Some of these results are doubtful; see the notes after them.", "substrate": {"formula": "Bi2GeO5", "space_group": "Cmc2_1", "lattice_lengths_A": [15.671, 5.484, 5.356], "face": "(100)", "cells_in_the_ending": 1, "outer_planes_before_relaxing": "O₂, Bi₂ at 1.3 Å, O₂ at 2.4 Å (the cut goes through a plane of O₄, and leaves it partly filled, with O₂)", "on_the_relaxed_bare_face": "each element's outermost atom lies at a depth of 0.0 Å for O, 0.9 Å for Bi and 3.5 Å for Ge", "hse06_gap_eV": 3.43, "r2scan_rvv10_gap_without_spin_orbit_coupling_eV": 2.92, "spin_orbit_coupling_included": true, "bare_ionisation_energy_eV": 8.16, "bare_electron_affinity_eV": 4.72}, "film": {"formula": "HfGe2", "space_group": "Cmcm", "lattice_lengths_A": [3.78, 14.938, 3.733], "face": "(010)", "cells_in_the_ending": 1, "outer_planes_before_relaxing": "Hf, Ge at 0.7 Å, Ge at 2.5 Å", "on_the_relaxed_bare_face": "each element's outermost atom lies at a depth of 0.0 Å for Ge and 0.6 Å for Hf", "note": "The lattice lengths are the unstrained crystal's, and the bare levels the strained film's.", "bare_work_function_eV": 4.04}, "fit": "2 cells of HfGe₂(010) on 1 of Bi₂GeO₅(100), with [10-1] along [001], in 29.4 Å² and 72 atoms; the film is strained by +3.4% and +0.7% in the plane and −1.5% along its normal", "values": {"electron_barrier_eV": 0.66, "hole_barrier_eV": 2.77, "work_of_separation_J_per_m2": 2.53, "shortest_distance_across_A": 2.07, "interface_dipole_eV": -1.35}, "standard_errors": {}, "definitions": {"electron_barrier_eV": "The substrate's conduction edge less the Fermi level.", "hole_barrier_eV": "The Fermi level less the substrate's valence edge.", "work_of_separation_J_per_m2": "The energy to part the interface into two relaxed slabs, with the film still strained.", "shortest_distance_across_A": "The shortest distance between an atom of the substrate and one of the film.", "interface_dipole_eV": "How far joining raises the film's levels against the substrate's, from where a common vacuum level puts them."}, "search": ["the learned potential PET-MAD, with D3's dispersion, relaxed 32 placings of 2 pairs of endings, and has a work of separation of 2.38 J/m² for this one", "Bi₂GeO₅ ends, before relaxing and in one cell of its face, in O₂, Bi₂ at 1.3 Å, O₂ at 2.4 Å (the cut goes through a plane of O₄, and leaves it partly filled, with O₂)", "HfGe₂ ends, before relaxing and in one cell of its face, in Hf, Ge at 0.7 Å, Ge at 2.5 Å"], "other_endings": ["in the same DFT with HfGe₂ ending in Ge₂, Hf at 2.2 Å, Ge at 2.9 Å, which ranks 1.39 J/m² behind: electron barrier 0.26 eV, hole barrier 3.17 eV, dipole +0.15 eV and work of separation 1.30 J/m², with a bare work function of 5.13 eV for HfGe₂ and Ge–O nearest across (its joined cell's furthest atom, of Bi, moved 0.84 Å)"], "bonding": "shortest distance across 2.07 Å (Hf–O, the film's atom first); contacts within 1.17 times their covalent radii and 0.7 Å of both atoms' shortest: Hf–O 13.6 per nm² at 2.07–2.10 Å", "structure": {"cell_A": [[5.356, 0.0, 0.0], [0.0, 5.484, 0.0], [0.0, 0.0, 50.4]], "symbols": "O O Bi Bi O O Ge Ge O O O O Bi Bi O O O O Bi Bi O O Ge Ge O O O O Bi Bi O O O O Bi Bi O O Ge Ge O O O O Bi Bi O O Ge Ge Hf Ge Ge Hf Ge Ge Hf Ge Ge Hf Ge Ge Hf Ge Ge Hf Ge Ge Hf Ge Ge Hf", "substrate_atoms": 48, "positions_from_the_learned_potential_A": [[1.81, 4.87, 6.58], [4.49, 0.64, 6.58], [5.33, 4.47, 7.47], [2.65, 1.03, 7.48], [3.41, 5.01, 8.96], [0.73, 0.48, 8.96], [0.23, 1.7, 10.08], [2.9, 3.8, 10.08], [3.95, 2.35, 9.8], [1.27, 3.14, 9.79], [0.36, 1.16, 11.73], [3.04, 4.34, 11.73], [2.69, 1.23, 12.73], [0.02, 4.26, 12.73], [4.14, 0.05, 14.0], [1.46, 5.43, 14.0], [1.46, 2.69, 14.03], [4.14, 2.79, 14.03], [0.02, 1.52, 15.3], [2.69, 3.97, 15.3], [3.13, 1.81, 16.41], [0.45, 3.68, 16.41], [0.17, 4.46, 17.93], [2.84, 1.03, 17.93], [3.81, 4.99, 17.93], [1.13, 0.49, 17.93], [0.45, 3.68, 19.45], [3.13, 1.81, 19.45], [2.69, 3.97, 20.56], [0.02, 1.52, 20.56], [4.14, 2.79, 21.83], [1.46, 2.69, 21.83], [1.46, 5.43, 21.86], [4.14, 0.05, 21.86], [0.02, 4.26, 23.13], [2.69, 1.23, 23.13], [3.13, 4.57, 24.34], [0.52, 0.97, 24.25], [0.16, 1.73, 25.76], [2.86, 3.69, 25.79], [3.79, 2.18, 25.64], [1.1, 3.27, 25.89], [0.45, 0.92, 27.25], [3.27, 4.32, 27.37], [2.81, 2.48, 28.91], [0.12, 4.6, 28.31], [4.25, 0.12, 29.9], [1.46, 0.29, 29.93], [1.53, 5.47, 43.77], [1.53, 2.74, 43.82], [0.19, 4.1, 41.52], [2.87, 4.1, 41.23], [4.21, 5.47, 39.32], [1.53, 5.47, 38.66], [2.87, 4.1, 36.52], [0.2, 4.1, 36.52], [1.52, 2.73, 34.4], [1.57, 5.46, 33.57], [0.11, 3.9, 32.06], [0.12, 1.11, 31.27], [4.21, 2.73, 43.77], [4.21, 5.48, 43.82], [2.87, 1.36, 41.52], [0.19, 1.36, 41.23], [1.53, 2.73, 39.32], [4.21, 2.73, 38.66], [0.2, 1.36, 36.52], [2.87, 1.36, 36.52], [4.23, 5.45, 34.38], [4.21, 2.7, 33.93], [2.83, 1.81, 32.03], [2.79, 4.67, 31.0]], "relaxed_positions_A": [[1.81, 4.87, 6.58], [4.49, 0.64, 6.58], [5.33, 4.47, 7.47], [2.65, 1.03, 7.48], [3.41, 5.01, 8.96], [0.73, 0.48, 8.96], [0.23, 1.7, 10.08], [2.9, 3.8, 10.08], [3.95, 2.35, 9.8], [1.27, 3.14, 9.79], [0.36, 1.16, 11.73], [3.04, 4.34, 11.73], [2.69, 1.23, 12.73], [0.02, 4.26, 12.73], [4.14, 0.05, 14.0], [1.46, 5.43, 14.0], [1.46, 2.69, 14.03], [4.14, 2.79, 14.03], [0.02, 1.52, 15.3], [2.69, 3.97, 15.3], [3.13, 1.81, 16.41], [0.45, 3.68, 16.41], [0.17, 4.46, 17.93], [2.84, 1.03, 17.93], [3.81, 4.99, 17.93], [1.13, 0.49, 17.93], [0.45, 3.68, 19.45], [3.13, 1.81, 19.45], [2.69, 3.97, 20.56], [0.02, 1.52, 20.56], [4.14, 2.79, 21.83], [1.46, 2.69, 21.83], [1.46, 5.43, 21.86], [4.14, 0.05, 21.86], [0.02, 4.26, 23.13], [2.69, 1.23, 23.13], [3.13, 4.58, 24.32], [0.51, 0.95, 24.24], [0.15, 1.73, 25.74], [2.86, 3.7, 25.78], [3.8, 2.2, 25.6], [1.11, 3.26, 25.85], [0.41, 0.93, 27.25], [3.24, 4.33, 27.36], [2.86, 2.42, 28.9], [0.09, 4.6, 28.3], [4.22, 0.11, 29.86], [1.45, 0.18, 29.92], [1.49, 5.56, 43.82], [1.49, 2.83, 43.87], [0.15, 4.19, 41.57], [2.83, 4.19, 41.28], [4.17, 5.56, 39.37], [1.49, 5.56, 38.71], [2.83, 4.19, 36.57], [0.15, 4.19, 36.58], [1.48, 2.81, 34.45], [1.5, 5.54, 33.64], [0.13, 3.99, 32.05], [0.12, 1.19, 31.15], [4.17, 2.82, 43.82], [4.17, 5.57, 43.87], [2.83, 1.44, 41.57], [0.15, 1.44, 41.28], [1.49, 2.82, 39.37], [4.17, 2.82, 38.71], [0.15, 1.45, 36.57], [2.83, 1.44, 36.58], [4.18, 5.55, 34.42], [4.16, 2.82, 33.87], [2.82, 1.71, 32.06], [2.81, 4.55, 31.01]], "largest_force_eV_per_A": 0.05}, "notes_on_the_results": {"warnings": ["Bi₂GeO₅'s bare levels, and so the dipole, are those of its partly filled plane, and may be far from a real surface's. So may the line-up, where the crystals hardly bond.", "The joined cell has rearranged, moving an atom of Bi in Bi₂GeO₅ by 1.3 Å, and another search could end elsewhere.", "The crystals have begun to react or mix, and the values include that. These atoms have lost at least half of their shortest bonds to their own crystal, and are bonded to the other: 1 O of Bi₂GeO₅ (from Bi to Hf).", "The comparison with measurements had no search of the whole zone, and took every spin–orbit shift from r²SCAN, so it doesn't test how the edges of Bi₂GeO₅ are found here."]}, "run_times": ["structure search with the learned potential PET-MAD and D3 (72 atoms): 180 s on 16 vCPUs (AMD EPYC).", "r²SCAN+rVV10 potentials and edges of a bulk crystal in our DFT code (16 atoms): 19 s on 16 vCPUs (AMD EPYC).", "HSE06 band edges of a bulk crystal in our DFT code (16 atoms): 34 s on 16 vCPUs (Intel Xeon).", "r²SCAN+rVV10 relaxation of a slab in our DFT code, 5 runs (24 to 72 atoms): 49 to 504 s each on 16 vCPUs (AMD EPYC, Intel Xeon).", "r²SCAN+rVV10 single point of a slab in our DFT code, 5 runs (24 to 72 atoms): 45 to 259 s each on 16 vCPUs (AMD EPYC, Intel Xeon).", "HSE06 band edges of Bi₂GeO₅, at listed points and over the zone, in our DFT code (16 atoms): 24 s on 16 vCPUs (Intel Xeon).", "HSE06 band edges of Bi₂GeO₅ over the zone, without and with spin–orbit coupling, each started from r²SCAN, in our DFT code (16 atoms): 368 s on 16 vCPUs (Intel Xeon)."]}